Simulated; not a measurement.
{"material": "amorphous As₃₃Si₁₇Se₂₆.₅Te₂₃.₅", "family": "chalcogenide glasses", "design": {"Ge": 0, "As": 33, "Sb": 0, "Si": 17, "Ga": 0, "chalcogens": {"Se": 53, "Te": 47}}, "nominal_atomic_percent": {"As": 33, "Si": 17, "Se": 26.5, "Te": 23.5}, "method": "One small cell of this glass, which a learned potential quenched from the melt. r²SCAN-D3 in the DFT code relaxed the atoms without spin, in a cell whose volume the potential had set, and HSE06 was run on the result. A gap lies between a cell's highest filled and lowest empty levels at Γ. The gap without tail states leaves about four orbitals per hundred atoms out of each band. The formation energy is from the elements' crystals, with no correction. The quench is many orders of magnitude faster than any real melt's, and the glass has no hydrogen or pores, so a deposited film may be denser or lighter. This composition may crystallise or unmix when it is really melted. In tests r²SCAN-D3 lowered the potential's resting cells by 20 to 75 meV/atom, so the potential's structures are approximate.", "check_against_measurements": "None of these values has been checked against measurements.", "atoms_in_the_cell": {"As": 26, "Se": 21, "Si": 14, "Te": 19}, "shows_crystalline_order": false, "formation_energy_ev_per_atom": -0.045, "r2scan_gap_ev": 0.569, "r2scan_gap_without_tail_states_ev": 1.442, "hse06_gap_ev": 0.883, "hse06_gap_without_tail_states_ev": 1.853, "relaxation": {"converged": true, "steps": 22, "energy_change_ev": -2.084, "largest_force_left_ev_per_angstrom": 0.065}, "structure_from_the_learned_potential": {"cubic_cell_side_angstrom": 13.696, "positions_angstrom": {"As": [[8.224, 13.097, 12.891], [8.333, 5.858, 7.455], [3.815, 0.474, 6.326], [6.028, 11.875, 4.582], [6.524, 12.823, 1.064], [6.753, 3.733, 9.348], [13.163, 3.661, 9.114], [6.305, 0.99, 2.711], [8.204, 3.866, 1.568], [0.199, 7.444, 12.073], [5.833, 12.672, 9.004], [12.096, 2.797, 7.007], [1.989, 2.465, 12.348], [6.531, 5.857, 10.605], [12.273, 12.821, 0.316], [9.982, 11.757, 0.35], [9.511, 12.358, 2.673], [4.783, 4.75, 11.954], [11.005, 3.352, 10.345], [0.113, 9.949, 6.025], [9.924, 2.686, 8.168], [2.579, 1.582, 0.936], [7.431, 11.076, 2.512], [2.587, 7.901, 11.605], [8.39, 5.662, 12.301], [8.737, 1.433, 2.236]], "Se": [[8.611, 10.452, 10.213], [13.012, 10.921, 3.957], [12.06, 10.532, 10.682], [11.711, 9.141, 6.932], [1.999, 9.426, 9.756], [2.508, 5.323, 2.4], [0.363, 1.415, 9.338], [11.906, 0.875, 12.404], [1.391, 12.559, 11.66], [0.379, 4.045, 13.24], [8.75, 7.868, 4.249], [11.787, 8.983, 0.983], [8.59, 3.353, 12.916], [5.584, 8.801, 8.849], [10.391, 4.737, 2.216], [13.54, 3.146, 3.211], [5.336, 2.614, 10.969], [1.61, 9.204, 1.476], [11.512, 4.896, 5.978], [8.251, 10.593, 6.682], [1.563, 4.836, 6.036]], "Si": [[0.806, 5.114, 3.89], [1.346, 3.553, 1.556], [13.32, 11.336, 12.429], [7.406, 10.99, 12.083], [13.355, 9.081, 2.649], [0.344, 0.906, 11.579], [4.98, 5.935, 6.385], [9.924, 4.305, 4.398], [0.038, 9.298, 13.509], [13.532, 8.829, 10.186], [7.217, 8.81, 5.671], [6.569, 7.349, 7.341], [8.254, 5.776, 5.099], [6.989, 10.604, 8.604]], "Te": [[4.626, 3.861, 7.764], [9.23, 1.918, 4.75], [4.202, 11.772, 0.542], [3.495, 12.101, 7.906], [5.029, 2.576, 1.071], [12.742, 7.294, 8.324], [2.919, 5.654, 10.294], [4.993, 9.459, 4.676], [6.399, 0.53, 6.921], [10.318, 5.879, 10.502], [0.137, 12.244, 7.344], [7.96, 9.265, 0.104], [10.096, 0.152, 8.776], [5.97, 5.144, 4.184], [3.735, 13.017, 3.919], [11.265, 12.929, 6.487], [2.791, 7.103, 6.068], [12.854, 7.048, 4.058], [4.922, 11.032, 11.649]]}}, "structure_relaxed_by_dft": {"cubic_cell_side_angstrom": 13.696, "positions_angstrom": {"As": [[8.398, 13.087, 12.657], [8.346, 6.237, 7.598], [3.451, 0.618, 6.413], [5.354, 12.088, 4.178], [6.747, 12.729, 0.765], [7.278, 4.366, 8.96], [12.994, 3.619, 9.145], [6.363, 0.881, 2.417], [8.236, 4.077, 1.667], [0.436, 7.341, 12.343], [5.847, 12.752, 8.878], [12.058, 2.632, 7.025], [1.979, 2.664, 12.478], [6.596, 5.957, 10.748], [12.389, 12.873, 0.272], [10.208, 11.648, 0.101], [9.669, 11.919, 2.426], [4.831, 4.501, 11.734], [10.804, 3.132, 10.274], [0.042, 9.971, 6.277], [9.791, 2.536, 8.043], [2.661, 1.617, 0.978], [7.629, 10.789, 2.157], [2.814, 7.725, 11.721], [8.448, 5.66, 12.333], [8.709, 1.691, 2.205]], "Se": [[8.605, 10.273, 9.954], [12.926, 10.783, 4.148], [12.201, 10.424, 10.852], [11.661, 9.202, 7.266], [2.148, 9.414, 10.095], [2.478, 5.297, 2.544], [0.54, 1.535, 9.306], [12.048, 0.739, 12.153], [1.534, 12.558, 11.594], [0.096, 3.742, 13.613], [8.666, 7.911, 4.204], [12.007, 9.017, 1.099], [8.526, 3.387, 13.105], [5.376, 8.931, 8.602], [10.473, 4.776, 2.39], [13.636, 3.05, 3.545], [5.201, 2.406, 10.81], [1.789, 9.314, 1.711], [11.46, 4.813, 6.15], [8.083, 10.651, 6.438], [1.613, 4.655, 6.257]], "Si": [[0.88, 5.048, 4.148], [1.34, 3.446, 1.781], [13.511, 11.323, 12.523], [7.578, 10.962, 11.905], [13.503, 9.005, 2.825], [0.543, 0.946, 11.533], [4.912, 5.846, 6.399], [9.859, 4.375, 4.554], [0.297, 9.305, 13.658], [13.695, 8.722, 10.474], [6.997, 8.872, 5.446], [6.396, 7.448, 7.181], [8.156, 5.859, 5.197], [6.9, 10.634, 8.41]], "Te": [[4.935, 3.794, 7.927], [9.022, 2.014, 4.805], [4.357, 12.719, 13.373], [3.263, 12.433, 8.234], [5.073, 2.638, 0.981], [12.882, 7.364, 8.498], [3.127, 5.722, 10.034], [4.709, 9.606, 4.62], [6.044, 0.113, 6.26], [10.489, 5.672, 10.669], [0.071, 12.317, 7.484], [7.746, 9.195, 0.009], [9.677, 13.653, 8.674], [5.922, 5.219, 4.177], [2.92, 13.02, 4.168], [11.176, 12.862, 6.564], [2.694, 6.995, 6.301], [13.014, 7.053, 4.34], [5.096, 11.054, 11.297]]}}, "run_times": ["a learned potential's quench at 0.5 K/ps in LAMMPS, 4 melts to a run, 4 runs (400 atoms): 5,284 to 5,389 s each on 4 vCPUs (AMD EPYC).", "a learned potential's quench of 6 small cells in LAMMPS (80 atoms): 158 s on 4 vCPUs (Intel Xeon).", "r²SCAN-D3 relaxation, 6 runs (78 to 80 atoms): 157 to 412 s each on 16 vCPUs (AMD EPYC, Intel Xeon).", "r²SCAN-D3 single point, 6 runs (78 to 80 atoms): 11 to 41 s each on 16 vCPUs (AMD EPYC, Intel Xeon).", "HSE06 single point, 6 runs (78 to 80 atoms): 27 to 43 s each on 16 vCPUs (AMD EPYC, Intel Xeon)."]}